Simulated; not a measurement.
{"formula": "Cs3VO3S", "space_group": "P2_1/m", "property": "effective masses", "method": {"name": "r²SCAN+rVV10 without spin–orbit coupling or phonons, as the bare bands' conductivity masses, averaged over each edge's carriers at 300 K", "program": "The DFT code and BoltzTraP2 26.3.1"}, "notes": ["A carrier's mass is the harmonic mean over directions.", "The distance to the next band is the least at one k-point, among the states within 0.1 eV of the edge.", "A density-of-states mass gives the effective density of states at 300 K, and can lie under the conductivity mass where a band isn't parabolic.", "Values are capped at 50 mₑ. A heavier mass is only rough, and the interpolation's noise can make it far too light.", "The remaining notes are on the crystal's structure and ground state.", "In a chromate or an alkali metal's vanadate, the gap in r²SCAN+rVV10 can be too wide, as four were by 15 to 23% in our tests."], "caution": "Some of these results are doubtful; see the notes after them.", "values": {"electron_mass_mₑ": 3.8, "electron_masses_by_direction_mₑ": {"along b": 3.0, "at 19° from a": 3.4, "at 19° from the normal to the ab plane": 6.1}, "electron_density_of_states_mass_mₑ": 6.6, "effective_density_of_conduction_states_at_300_K_per_cm3": 4.3e+20, "conduction_bottom_at": "Γ", "distance_to_the_next_conduction_band_eV": 0.0, "hole_mass_mₑ": 9.9, "hole_masses_by_direction_mₑ": {"along b": 4.9, "at 2° from a": 11, "at 2° from the normal to the ab plane": "over 50"}, "hole_density_of_states_mass_mₑ": 7.4, "effective_density_of_valence_states_at_300_K_per_cm3": 5.1e+20, "valence_top_at": "Γ", "distance_to_the_next_valence_band_eV": 0.0}, "structure": {"cell": {"a": 6.852, "b": 6.252, "c": 9.557, "beta": 99.63}, "sites": [["Cs", "2e", 0.1747, 0.25, 0.029], ["Cs", "2e", 0.2385, 0.25, 0.5119], ["Cs", "2e", 0.6981, 0.25, 0.2336], ["V", "2e", 0.8071, 0.25, 0.7084], ["O", "2e", 0.6916, 0.25, 0.5378], ["O", "4f", 0.0495, 0.5294, 0.2587], ["S", "2e", 0.5844, 0.25, 0.8551]], "relaxed_in": "r²SCAN+rVV10", "starting_structure": "a guess, made by putting other elements into another crystal's structure, and relaxing or resizing it with learned potentials"}, "ground_state": {"method": "r²SCAN+rVV10", "program": "dft", "energy_above_hull_meV_per_atom": 0, "magnetic_order": "none"}, "notes_on_the_results": {"notes": ["Holes, whose edge lies at Γ: 4.88 mₑ along b, 11.2 at 2° from a and 110 at 2° from the normal to the ab plane, with a harmonic mean of 9.89. Their density-of-states mass, with all bands and valleys, is 7.42 mₑ. At the edge's own wavevector, the next band lies 0.19 eV lower. Among the states within 0.1 eV of the edge, that vertical distance falls to zero."], "on_the_method": {"known_error": "We have no test on bands as narrow as its electrons' and holes', whose masses depend strongly on the functional, and whose real carriers often hop as small polarons."}}, "run_times": {"this_property": ["r²SCAN+rVV10 single point with band energies, 5 runs (16 atoms, 24 k-points): from 9 s (bands at 48 k-points) to 25 s (bands at 320 k-points) on 16 vCPUs, summing to 86 s.", "BoltzTraP2, band interpolation and Boltzmann transport (16 atoms, 8 bands, 346 irreducible k-points): 5 s on 4 vCPUs (AMD EPYC).", "Together these used 23 vCPU-minutes."]}}